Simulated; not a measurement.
{"series": "Adsorption of compounds of Al on bare MgO(100), beyond DFT", "what_changes": "the ligands", "about": "These values are gathered from the members' own records, and the series may have further members that aren't given here. A pair of members is compared in the methods that have both. The methods disagree on it if two put it in opposite orders, each by more than any stated margin, and it's otherwise too close to tell if one is within that margin. Signs are counted likewise. A percentage is null where the mean size is within the margin. Agreement between methods doesn't show that they're right.", "quantities": [{"quantity": "adsorption energy, in eV", "methods_and_checks": ["Plane-wave PAW DFT, with one adsorbate in a periodic slab's cell. A learned potential proposed the poses, r²SCAN+rVV10 relaxed the best, and the other functionals took its lowest structure, which they relaxed again on metals and left as it was elsewhere, so another form may be lower in them. Each value is for the lowest structure found in which the adsorbate stays whole, counted from the clean slab and the free adsorbate, and is negative for binding. A member that reacted in every start, or in effect in its lowest structure, is missing. Reactions weren't searched for and no barrier was calculated, so a member with no remark on a lower product may be only metastable too. Members can also differ in their cell, as each one's coverage shows, and unlike surfaces in their slab's thickness and in how fully they're ended. The methods beyond DFT are single points on r²SCAN+rVV10's structures. The RPA takes the whole slab and PBEsol's orbitals, and rSE adds renormalised single excitations. A CCSD(T)-corrected value is RPA+rSE's on the slab, or failing that r²SCAN+rVV10's, plus CCSD(T)'s difference from it on a capped cluster."], "members": [{"member": "AlCl3", "note": "0.7 per nm²; Al bonded to the surface's O at 1.78 Å; counted from the monomer, though its vapour can be largely dimers; in r²SCAN+rVV10 its class is unchecked against measurements; in RPA+rSE its class is unchecked against measurements", "RPA+rSE": -2.72, "RPA": -2.58, "r²SCAN+rVV10": -2.9, "rev-vdW-DF2": -2.54, "RPBE-D3": -2.73, "HSE06-D3": -3.26, "ωB97M-V": -2.92}, {"member": "AlMe2Cl", "note": "0.7 per nm²; Al bonded to the surface's O at 1.83 Å; counted from the monomer, though its vapour can be largely dimers; in r²SCAN+rVV10 its class is unchecked against measurements; in RPA+rSE its class is unchecked against measurements", "RPA+rSE": -2.13, "RPA": -1.95, "r²SCAN+rVV10": -2.3, "rev-vdW-DF2": -1.94, "RPBE-D3": -2.2, "HSE06-D3": -2.61, "ωB97M-V": -2.3}, {"member": "AlMe3", "note": "0.7 per nm²; Al bonded to the surface's O at 1.86 Å; counted from the monomer, though its vapour can be largely dimers; in r²SCAN+rVV10 its class is unchecked against measurements; in RPA+rSE its class is unchecked against measurements", "RPA+rSE": -1.85, "RPA": -1.64, "r²SCAN+rVV10": -2.03, "rev-vdW-DF2": -1.65, "RPBE-D3": -1.97, "HSE06-D3": -2.31, "ωB97M-V": -2.01}], "agreement": {"margin": 0.05, "all methods": {"on_each_member's_sign": {"agree": 3, "disagree": 0}, "on_each_pair's_order": {"agree": 3, "disagree": 0}}, "RPA against RPA+rSE": {"on_each_member's_sign": {"agree": 3, "disagree": 0}, "on_each_pair's_order": {"agree": 3, "disagree": 0}, "mean_difference": 0.177, "mean_absolute_difference_as_percent_of_the_mean_size": 7.9, "mean_absolute_difference_in_changes_between_members_as_percent_of_their_mean_size": 8.0}, "r²SCAN+rVV10 against RPA+rSE": {"on_each_member's_sign": {"agree": 3, "disagree": 0}, "on_each_pair's_order": {"agree": 3, "disagree": 0}, "mean_difference": -0.177, "mean_absolute_difference_as_percent_of_the_mean_size": 7.9, "mean_absolute_difference_in_changes_between_members_as_percent_of_their_mean_size": 1.1}, "rev-vdW-DF2 against RPA+rSE": {"on_each_member's_sign": {"agree": 3, "disagree": 0}, "on_each_pair's_order": {"agree": 3, "disagree": 0}, "mean_difference": 0.19, "mean_absolute_difference_as_percent_of_the_mean_size": 8.5, "mean_absolute_difference_in_changes_between_members_as_percent_of_their_mean_size": 2.3}, "RPBE-D3 against RPA+rSE": {"on_each_member's_sign": {"agree": 3, "disagree": 0}, "on_each_pair's_order": {"agree": 3, "disagree": 0}, "mean_difference": -0.0667, "mean_absolute_difference_as_percent_of_the_mean_size": 3.0, "mean_absolute_difference_in_changes_between_members_as_percent_of_their_mean_size": 12.6}, "HSE06-D3 against RPA+rSE": {"on_each_member's_sign": {"agree": 3, "disagree": 0}, "on_each_pair's_order": {"agree": 3, "disagree": 0}, "mean_difference": -0.493, "mean_absolute_difference_as_percent_of_the_mean_size": 22.1, "mean_absolute_difference_in_changes_between_members_as_percent_of_their_mean_size": 9.2}, "ωB97M-V against RPA+rSE": {"on_each_member's_sign": {"agree": 3, "disagree": 0}, "on_each_pair's_order": {"agree": 3, "disagree": 0}, "mean_difference": -0.177, "mean_absolute_difference_as_percent_of_the_mean_size": 7.9, "mean_absolute_difference_in_changes_between_members_as_percent_of_their_mean_size": 4.6}}}]}